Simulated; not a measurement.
{"material": "Cmc2₁ Ag₂GeS₃(110) on F-43m SiC(110)", "family": "junctions of semiconductors and insulators", "design": {"substrate": "SiC", "film": "Ag2GeS3", "fit": 1}, "method": "One abrupt interface between two stoichiometric slabs in vacuum, at 0 K, with the film strained to the substrate. Indices are on the axes of each space group's standard setting. Each crystal was relaxed beforehand in r²SCAN+rVV10 in VASP. The learned potential PET-MAD ranked its faces and endings, and with D3 chose the arrangement, and but for magnetic metals and some other magnets set the film's thinning and inner displacements and each slab's far face, which DFT holds as they are. r²SCAN+rVV10 in our DFT code (PAW, 480 eV, dipole correction) relaxed up to 6 Å on each side of the interface, and the same atoms of each slab alone, for up to three pairs of endings. The values are those of the pair with the highest work of separation less the cost of its two cuts, which is the potential's less what the bare slabs gain in DFT. Band edges are those of the unstrained bulk crystals in HSE06, plus any spin–orbit shift from r²SCAN in VASP, lined up by the atoms' potentials in each slab's middle, and followed to the interface along any field there.", "check_against_measurements": {"summary": "The valence offsets were compared with published measurements on 103 pairs, whatever face was measured, and the conduction offsets on 40, many of them derived from measured gaps. They were 0.91 and 0.93 eV off (root mean square). Half of the valence offsets were within 0.38 eV, but 19 missed by over 1 eV, and the worst by 3.9 eV. Sorted afterwards, those with a face that is said to be made neutral by a partly filled plane, or with a warning of a field, did no better than predicting no change, and those with a gap of over 6 eV were about 1.2 eV off. The work and the dipole are unchecked. About a fifth of the library was added after this comparison: most of its magnets, ordered alloys and semimetals, every crystal of over 24 atoms, and those with Pr, Nd or a noble gas.", "properties": {"valence offset": {"bar": "missed, with a mean error in a change of 0.92 eV, against a bar of 0.35 and 1.76 for predicting no change", "least_change_taken_as_resolved": "0.95 eV"}, "conduction offset": {"bar": "missed, with a mean error in a change of 0.70 eV, against a bar of 0.35 and 1.42 for predicting no change", "least_change_taken_as_resolved": "0.95 eV"}}}, "known_limit": "Our DFT code often warns that a k-mesh, which is shifted off Γ, lacks the crystal's symmetry. For 107 bulk crystals with that warning, the HSE06 gaps were within 0.1 eV of VASP's. Its effect on the slabs is untested.", "warnings": ["Nothing tests how far the two crystals would react in time, or whether this interface could be grown. Other faces, endings or oxygen contents can give very different values."], "caution": "Some of these results are doubtful; see the notes after them.", "substrate": {"formula": "SiC", "space_group": "F-43m", "lattice_lengths_A": [4.35, 4.35, 4.35], "face": "(110)", "cells_in_the_ending": 1, "outer_planes_before_relaxing": "SiC, SiC at 1.5 Å", "on_the_relaxed_bare_face": "each element's outermost atom lies at a depth of 0.0 Å for C and 0.2 Å for Si", "hse06_gap_eV": 2.22, "r2scan_rvv10_gap_without_spin_orbit_coupling_eV": 1.68, "spin_orbit_coupling_included": false, "bare_ionisation_energy_eV": 6.72, "bare_electron_affinity_eV": 4.49}, "film": {"formula": "Ag2GeS3", "space_group": "Cmc2_1", "lattice_lengths_A": [11.71, 6.995, 6.43], "face": "(110)", "cells_in_the_ending": 1, "outer_planes_before_relaxing": "GeS₂, Ag at 0.3 Å, Ag₂S at 2.1 Å, S at 2.4 Å", "on_the_relaxed_bare_face": "each element's outermost atom lies at a depth of 0.0 Å for S, 0.8 Å for Ge and 1.2 Å for Ag", "note": "The lattice lengths are the unstrained crystal's, and the bare levels the strained film's.", "hse06_gap_eV": 1.62, "r2scan_rvv10_gap_without_spin_orbit_coupling_eV": 0.92, "spin_orbit_coupling_included": true, "bare_ionisation_energy_eV": 6.19, "bare_electron_affinity_eV": 4.57}, "fit": "2 cells of Ag₂GeS₃(110) on 6 of SiC(110), with [001] along [1-10], in 80.3 Å² and 240 atoms; the film is strained by −4.3% and −4.3% in the plane and +5.2% along its normal", "values": {"valence_offset_eV": 0.7, "conduction_offset_eV": 0.1, "work_of_separation_J_per_m2": 2.08, "shortest_distance_across_A": 1.81, "interface_dipole_eV": 0.17, "alignment": "between types I and II, as the two conduction edges are nearly level"}, "standard_errors": {}, "definitions": {"valence_offset_eV": "The film's valence edge less the substrate's.", "conduction_offset_eV": "The film's conduction edge less the substrate's.", "work_of_separation_J_per_m2": "The energy to part the interface into two relaxed slabs, with the film still strained.", "shortest_distance_across_A": "The shortest distance between an atom of the substrate and one of the film.", "interface_dipole_eV": "How far joining raises the film's levels against the substrate's, from where a common vacuum level puts them."}, "search": ["the learned potential PET-MAD, with D3's dispersion, relaxed 32 placings, and has a work of separation of 2.04 J/m² for this one", "SiC ends, before relaxing and in one cell of its face, in SiC, SiC at 1.5 Å", "Ag₂GeS₃ ends, before relaxing and in one cell of its face, in GeS₂, Ag at 0.3 Å, Ag₂S at 2.1 Å, S at 2.4 Å"], "other_endings": [], "bonding": "shortest distance across 1.81 Å (S–C, the film's atom first); contacts within 1.17 times their covalent radii and 0.7 Å of both atoms' shortest: S–C 1.2 per nm² at 1.81 Å, Ge–C 2.5 per nm² at 1.94–2.07 Å, S–Si 3.7 per nm² at 2.14–2.20 Å, Ag–C 2.5 per nm² at 2.19–2.23 Å, Ge–Si 1.2 per nm² at 2.46 Å", "structure": {"cell_A": [[6.152, 0.0, 0.0], [0.0, 13.051, 0.0], [0.0, 0.0, 56.0]], "symbols": "Si C Si C Si C Si C Si C Si C Si C Si C Si C Si C Si C Si C Si C Si C Si C Si C Si C Si C Si C Si C Si C Si C Si C Si C Si C Si C Si C Si C Si C Si C Si C Si C Si C Si C Si C Si C Si C Si C Si C Si C Si C Si C Si C Si C Si C Si C Si C Si C Si C Si C Si C Si C Si C Si C Si C Si C Si C Si C Si C Si C Si C Si C Si C Si C Si C Si C Si C Si C Si C Si C Si C Si C S S Ge Ag S Ag Ag S Ag Ge S S S S Ge Ag S Ag Ag S Ag Ge S S S S Ge Ag S Ag Ag S Ag Ge S S S S Ge Ag S Ag Ag S Ag Ge S S S S Ge Ag S Ag Ag S Ag Ge S S S S Ge Ag S Ag Ag S Ag Ge S S S S Ge Ag S Ag Ag S Ag Ge S S S S Ge Ag S Ag Ag S Ag Ge S S", "substrate_atoms": 144, "positions_from_the_learned_potential_A": [[1.53, 1.95, 7.18], [6.15, 1.13, 6.94], [6.15, 0.0, 8.41], [1.54, 3.29, 8.45], [1.54, 2.17, 10.02], [6.15, 1.08, 10.0], [6.15, 0.0, 11.54], [1.54, 3.27, 11.54], [1.54, 2.18, 13.07], [0.0, 1.09, 13.07], [0.0, 0.0, 14.61], [1.54, 3.26, 14.61], [1.54, 2.18, 16.15], [0.0, 1.09, 16.15], [0.0, 0.0, 17.69], [1.54, 3.26, 17.69], [1.54, 2.16, 19.24], [0.0, 1.07, 19.25], [0.02, 0.0, 20.81], [1.54, 3.23, 20.78], [1.55, 2.24, 22.44], [0.02, 1.11, 22.39], [0.06, 12.95, 23.85], [1.53, 3.54, 23.84], [1.53, 6.3, 7.18], [6.15, 5.48, 6.94], [6.15, 4.35, 8.41], [1.54, 7.64, 8.45], [1.54, 6.52, 10.02], [6.15, 5.43, 10.0], [6.15, 4.35, 11.54], [1.54, 7.62, 11.54], [1.54, 6.53, 13.07], [0.0, 5.44, 13.07], [0.0, 4.35, 14.61], [1.54, 7.61, 14.61], [1.54, 6.53, 16.15], [0.0, 5.44, 16.15], [0.0, 4.35, 17.69], [1.54, 7.61, 17.69], [1.54, 6.52, 19.21], [0.0, 5.43, 19.21], [0.01, 4.32, 20.72], [1.54, 7.63, 20.73], [1.51, 6.54, 22.26], [6.12, 5.48, 22.17], [6.13, 4.44, 23.68], [1.45, 7.55, 23.82], [1.53, 10.65, 7.18], [6.15, 9.83, 6.94], [6.15, 8.7, 8.41], [1.54, 11.99, 8.45], [1.54, 10.87, 10.02], [6.15, 9.79, 10.0], [6.15, 8.7, 11.54], [1.54, 11.97, 11.54], [1.54, 10.88, 13.07], [0.0, 9.79, 13.07], [0.0, 8.7, 14.61], [1.54, 11.96, 14.61], [1.54, 10.88, 16.15], [0.0, 9.79, 16.15], [0.0, 8.7, 17.69], [1.54, 11.96, 17.69], [1.54, 10.89, 19.23], [0.0, 9.81, 19.21], [0.01, 8.72, 20.72], [1.54, 11.95, 20.8], [1.55, 10.84, 22.37], [6.15, 9.76, 22.28], [6.11, 8.63, 23.78], [1.57, 11.96, 23.84], [4.61, 1.95, 7.18], [3.07, 1.13, 6.94], [3.08, 0.0, 8.41], [4.61, 3.29, 8.45], [4.61, 2.17, 10.02], [3.07, 1.08, 10.0], [3.08, 0.0, 11.54], [4.61, 3.27, 11.54], [4.61, 2.18, 13.07], [3.08, 1.09, 13.07], [3.08, 0.0, 14.61], [4.61, 3.26, 14.61], [4.61, 2.18, 16.15], [3.08, 1.09, 16.15], [3.08, 0.0, 17.69], [4.61, 3.26, 17.69], [4.61, 2.16, 19.22], [3.07, 1.07, 19.24], [3.07, 0.01, 20.81], [4.61, 3.24, 20.76], [4.62, 2.16, 22.31], [3.09, 1.1, 22.39], [3.11, 12.95, 23.9], [4.63, 3.34, 23.77], [4.61, 6.3, 7.18], [3.07, 5.48, 6.94], [3.08, 4.35, 8.41], [4.61, 7.64, 8.45], [4.61, 6.52, 10.02], [3.07, 5.43, 10.0], [3.08, 4.35, 11.54], [4.61, 7.62, 11.54], [4.61, 6.53, 13.07], [3.08, 5.44, 13.07], [3.08, 4.35, 14.61], [4.61, 7.61, 14.61], [4.61, 6.53, 16.15], [3.08, 5.44, 16.15], [3.08, 4.35, 17.69], [4.61, 7.61, 17.69], [4.61, 6.52, 19.19], [3.08, 5.43, 19.21], [3.07, 4.33, 20.73], [4.61, 7.65, 20.68], [4.61, 6.53, 22.12], [3.07, 5.49, 22.21], [3.1, 4.39, 23.68], [4.59, 7.48, 23.72], [4.61, 10.65, 7.18], [3.07, 9.83, 6.94], [3.08, 8.7, 8.41], [4.61, 11.99, 8.45], [4.61, 10.87, 10.02], [3.07, 9.79, 10.0], [3.08, 8.7, 11.54], [4.61, 11.97, 11.54], [4.61, 10.88, 13.07], [3.08, 9.79, 13.07], [3.08, 8.7, 14.61], [4.61, 11.96, 14.61], [4.61, 10.88, 16.15], [3.08, 9.79, 16.15], [3.08, 8.7, 17.69], [4.61, 11.96, 17.69], [4.61, 10.89, 19.24], [3.07, 9.81, 19.23], [3.07, 8.71, 20.74], [4.61, 11.97, 20.8], [4.62, 10.84, 22.31], [3.09, 9.73, 22.35], [3.0, 8.5, 23.8], [4.68, 11.87, 23.91], [5.67, 2.58, 49.01], [2.33, 4.98, 49.06], [1.43, 3.18, 48.34], [4.57, 4.66, 47.95], [2.47, 1.96, 46.89], [1.83, 5.99, 46.8], [5.02, 2.13, 46.59], [5.5, 6.16, 46.23], [1.64, 2.95, 44.77], [4.87, 5.18, 44.39], [5.34, 3.07, 44.29], [2.59, 5.35, 44.31], [5.67, 6.2, 42.53], [2.29, 1.9, 42.5], [1.8, 6.33, 42.41], [4.74, 2.01, 42.05], [2.33, 5.33, 40.55], [1.7, 2.85, 40.29], [4.78, 5.6, 40.21], [5.4, 3.12, 39.93], [1.67, 6.43, 38.43], [4.88, 2.1, 38.08], [5.36, 6.53, 37.98], [2.59, 2.24, 37.96], [5.67, 3.11, 36.21], [2.29, 5.33, 36.18], [1.8, 3.24, 36.09], [4.74, 5.44, 35.73], [2.33, 2.24, 34.23], [1.7, 6.28, 33.97], [4.78, 2.51, 33.89], [5.4, 6.55, 33.61], [1.67, 3.34, 32.11], [4.88, 5.54, 31.76], [5.36, 3.44, 31.66], [2.59, 5.67, 31.64], [5.64, 6.66, 29.91], [2.35, 2.24, 29.82], [1.77, 6.71, 29.8], [4.79, 2.55, 29.27], [2.33, 5.7, 27.91], [1.1, 3.39, 28.09], [4.77, 6.78, 27.45], [5.04, 3.85, 27.14], [1.47, 6.52, 25.76], [4.74, 2.45, 25.49], [4.68, 6.11, 24.91], [2.97, 1.17, 25.68], [5.67, 9.11, 49.01], [2.33, 11.5, 49.06], [1.43, 9.71, 48.34], [4.57, 11.18, 47.95], [2.47, 8.48, 46.89], [1.83, 12.51, 46.8], [5.02, 8.65, 46.59], [5.5, 12.69, 46.23], [1.64, 9.47, 44.77], [4.87, 11.7, 44.39], [5.34, 9.59, 44.29], [2.59, 11.87, 44.31], [5.67, 12.73, 42.53], [2.29, 8.43, 42.5], [1.8, 12.86, 42.41], [4.74, 8.54, 42.05], [2.33, 11.86, 40.55], [1.7, 9.37, 40.29], [4.78, 12.13, 40.21], [5.4, 9.64, 39.93], [1.67, 12.96, 38.43], [4.88, 8.63, 38.08], [5.36, 0.01, 37.98], [2.59, 8.76, 37.96], [5.67, 9.63, 36.21], [2.29, 11.86, 36.18], [1.8, 9.76, 36.09], [4.74, 11.97, 35.73], [2.33, 8.76, 34.23], [1.7, 12.81, 33.97], [4.78, 9.03, 33.89], [5.4, 0.02, 33.61], [1.67, 9.86, 32.11], [4.88, 12.06, 31.76], [5.36, 9.97, 31.66], [2.59, 12.19, 31.64], [5.7, 0.19, 30.0], [2.32, 8.81, 29.77], [1.81, 0.13, 29.77], [4.75, 9.19, 29.17], [2.63, 11.82, 28.34], [1.03, 8.66, 27.55], [4.68, 13.05, 27.57], [5.73, 10.67, 27.34], [1.71, 11.38, 25.99], [5.15, 10.34, 25.22], [0.15, 0.93, 25.76], [3.19, 9.28, 25.78]], "relaxed_positions_A": [[1.53, 1.95, 7.18], [6.15, 1.13, 6.94], [6.15, 0.0, 8.41], [1.54, 3.29, 8.45], [1.54, 2.17, 10.02], [6.15, 1.08, 10.0], [6.15, 0.0, 11.54], [1.54, 3.27, 11.54], [1.54, 2.18, 13.07], [0.0, 1.09, 13.07], [0.0, 0.0, 14.61], [1.54, 3.26, 14.61], [1.54, 2.18, 16.15], [0.0, 1.09, 16.15], [0.0, 0.0, 17.69], [1.54, 3.26, 17.69], [1.54, 2.16, 19.24], [0.0, 1.07, 19.25], [0.02, 0.0, 20.82], [1.54, 3.23, 20.79], [1.55, 2.23, 22.46], [0.01, 1.1, 22.4], [0.06, 12.95, 23.87], [1.53, 3.53, 23.87], [1.53, 6.3, 7.18], [6.15, 5.48, 6.94], [6.15, 4.35, 8.41], [1.54, 7.64, 8.45], [1.54, 6.52, 10.02], [6.15, 5.43, 10.0], [6.15, 4.35, 11.54], [1.54, 7.62, 11.54], [1.54, 6.53, 13.07], [0.0, 5.44, 13.07], [0.0, 4.35, 14.61], [1.54, 7.61, 14.61], [1.54, 6.53, 16.15], [0.0, 5.44, 16.15], [0.0, 4.35, 17.69], [1.54, 7.61, 17.69], [1.54, 6.52, 19.22], [0.0, 5.43, 19.21], [0.01, 4.32, 20.73], [1.54, 7.63, 20.74], [1.5, 6.54, 22.28], [6.12, 5.48, 22.19], [6.13, 4.43, 23.69], [1.45, 7.57, 23.84], [1.53, 10.65, 7.18], [6.15, 9.83, 6.94], [6.15, 8.7, 8.41], [1.54, 11.99, 8.45], [1.54, 10.87, 10.02], [6.15, 9.79, 10.0], [6.15, 8.7, 11.54], [1.54, 11.97, 11.54], [1.54, 10.88, 13.07], [0.0, 9.79, 13.07], [0.0, 8.7, 14.61], [1.54, 11.96, 14.61], [1.54, 10.88, 16.15], [0.0, 9.79, 16.15], [0.0, 8.7, 17.69], [1.54, 11.96, 17.69], [1.54, 10.9, 19.24], [0.0, 9.81, 19.21], [0.01, 8.72, 20.73], [1.55, 11.95, 20.81], [1.55, 10.85, 22.38], [6.15, 9.76, 22.28], [6.1, 8.64, 23.79], [1.58, 11.96, 23.85], [4.61, 1.95, 7.18], [3.07, 1.13, 6.94], [3.08, 0.0, 8.41], [4.61, 3.29, 8.45], [4.61, 2.17, 10.02], [3.07, 1.08, 10.0], [3.08, 0.0, 11.54], [4.61, 3.27, 11.54], [4.61, 2.18, 13.07], [3.08, 1.09, 13.07], [3.08, 0.0, 14.61], [4.61, 3.26, 14.61], [4.61, 2.18, 16.15], [3.08, 1.09, 16.15], [3.08, 0.0, 17.69], [4.61, 3.26, 17.69], [4.61, 2.16, 19.23], [3.08, 1.07, 19.25], [3.07, 0.01, 20.82], [4.61, 3.25, 20.77], [4.63, 2.15, 22.32], [3.09, 1.09, 22.41], [3.1, 12.96, 23.93], [4.63, 3.34, 23.77], [4.61, 6.3, 7.18], [3.07, 5.48, 6.94], [3.08, 4.35, 8.41], [4.61, 7.64, 8.45], [4.61, 6.52, 10.02], [3.07, 5.43, 10.0], [3.08, 4.35, 11.54], [4.61, 7.62, 11.54], [4.61, 6.53, 13.07], [3.08, 5.44, 13.07], [3.08, 4.35, 14.61], [4.61, 7.61, 14.61], [4.61, 6.53, 16.15], [3.08, 5.44, 16.15], [3.08, 4.35, 17.69], [4.61, 7.61, 17.69], [4.61, 6.52, 19.2], [3.08, 5.43, 19.22], [3.06, 4.33, 20.74], [4.61, 7.65, 20.69], [4.6, 6.53, 22.14], [3.07, 5.49, 22.22], [3.09, 4.39, 23.69], [4.59, 7.47, 23.73], [4.61, 10.65, 7.18], [3.07, 9.83, 6.94], [3.08, 8.7, 8.41], [4.61, 11.99, 8.45], [4.61, 10.87, 10.02], [3.07, 9.79, 10.0], [3.08, 8.7, 11.54], [4.61, 11.97, 11.54], [4.61, 10.88, 13.07], [3.08, 9.79, 13.07], [3.08, 8.7, 14.61], [4.61, 11.96, 14.61], [4.61, 10.88, 16.15], [3.08, 9.79, 16.15], [3.08, 8.7, 17.69], [4.61, 11.96, 17.69], [4.61, 10.89, 19.24], [3.07, 9.81, 19.23], [3.07, 8.71, 20.76], [4.61, 11.97, 20.81], [4.62, 10.85, 22.33], [3.09, 9.73, 22.37], [3.01, 8.51, 23.83], [4.68, 11.88, 23.92], [5.66, 2.55, 49.02], [2.33, 4.94, 49.06], [1.43, 3.15, 48.34], [4.56, 4.62, 47.95], [2.47, 1.92, 46.89], [1.83, 5.95, 46.81], [5.02, 2.09, 46.59], [5.5, 6.13, 46.24], [1.64, 2.91, 44.78], [4.87, 5.14, 44.4], [5.33, 3.03, 44.3], [2.58, 5.31, 44.32], [5.67, 6.17, 42.53], [2.28, 1.87, 42.51], [1.8, 6.3, 42.41], [4.74, 1.98, 42.05], [2.32, 5.3, 40.56], [1.7, 2.82, 40.29], [4.78, 5.57, 40.21], [5.4, 3.08, 39.94], [1.67, 6.4, 38.44], [4.87, 2.07, 38.09], [5.36, 6.5, 37.99], [2.59, 2.2, 37.97], [5.67, 3.07, 36.21], [2.28, 5.3, 36.19], [1.8, 3.2, 36.09], [4.74, 5.41, 35.73], [2.32, 2.2, 34.24], [1.7, 6.25, 33.97], [4.78, 2.47, 33.89], [5.4, 6.51, 33.62], [1.67, 3.3, 32.12], [4.87, 5.5, 31.77], [5.36, 3.41, 31.67], [2.59, 5.63, 31.65], [5.63, 6.62, 29.92], [2.36, 2.21, 29.8], [1.76, 6.67, 29.81], [4.81, 2.57, 29.27], [2.3, 5.69, 27.9], [1.12, 3.31, 28.04], [4.72, 6.83, 27.45], [5.05, 3.87, 27.13], [1.45, 6.56, 25.78], [4.74, 2.45, 25.49], [4.68, 6.13, 24.94], [2.99, 1.16, 25.73], [5.66, 9.08, 49.02], [2.33, 11.47, 49.06], [1.43, 9.67, 48.34], [4.56, 11.15, 47.95], [2.47, 8.45, 46.89], [1.83, 12.48, 46.81], [5.02, 8.62, 46.59], [5.5, 12.65, 46.24], [1.64, 9.44, 44.78], [4.87, 11.67, 44.4], [5.33, 9.56, 44.3], [2.58, 11.84, 44.32], [5.67, 12.69, 42.53], [2.28, 8.39, 42.51], [1.8, 12.82, 42.41], [4.74, 8.5, 42.05], [2.32, 11.82, 40.56], [1.7, 9.34, 40.29], [4.78, 12.09, 40.21], [5.4, 9.61, 39.94], [1.67, 12.92, 38.44], [4.87, 8.59, 38.09], [5.36, -0.03, 37.99], [2.59, 8.73, 37.97], [5.67, 9.6, 36.21], [2.28, 11.83, 36.19], [1.8, 9.73, 36.09], [4.74, 11.93, 35.73], [2.32, 8.73, 34.24], [1.7, 12.77, 33.97], [4.78, 9.0, 33.89], [5.4, -0.01, 33.62], [1.67, 9.83, 32.12], [4.87, 12.03, 31.77], [5.36, 9.93, 31.67], [2.59, 12.16, 31.65], [5.72, 0.19, 30.05], [2.32, 8.76, 29.8], [1.84, 0.08, 29.76], [4.72, 9.25, 29.18], [2.65, 11.77, 28.34], [1.02, 8.68, 27.6], [4.7, 13.09, 27.63], [5.74, 10.67, 27.37], [1.72, 11.34, 25.99], [5.14, 10.37, 25.25], [0.15, 0.93, 25.79], [3.22, 9.25, 25.83]], "largest_force_eV_per_A": 0.013}, "notes_on_the_results": {"warnings": ["The joined cell has rearranged, moving an atom of Ag in Ag₂GeS₃ by 1.9 Å, and another search could end elsewhere.", "The crystals have begun to react or mix, and the values include that. These atoms have lost at least half of their shortest bonds to their own crystal, and are bonded to the other: 1 S of Ag₂GeS₃ (from Ge to C)."]}, "run_times": ["structure search with the learned potential PET-MAD and D3 (240 atoms): 947 s on 16 vCPUs (AMD EPYC).", "r²SCAN+rVV10 potentials and edges of a bulk crystal in our DFT code, 2 runs (2 to 12 atoms): 6 to 7 s each on 16 vCPUs (AMD EPYC, Intel Xeon).", "HSE06 band edges of a bulk crystal in our DFT code, 2 runs (2 to 12 atoms): 8 to 14 s each on 16 vCPUs (AMD EPYC, Intel Xeon).", "r²SCAN+rVV10 relaxation of a slab in our DFT code, 3 runs (96 to 240 atoms): 125 to 1,483 s each on 16 vCPUs (AMD EPYC).", "r²SCAN+rVV10 single point of a slab in our DFT code, 3 runs (96 to 240 atoms): 68 to 361 s each on 16 vCPUs (AMD EPYC)."]}